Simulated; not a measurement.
{"material": "P6₂22 NbSi₂(0001) on R-3m KNdS₂(0001)", "family": "metals on semiconductors and insulators", "design": {"substrate": "KNdS2", "film": "NbSi2", "fit": 1}, "method": "One abrupt interface between two stoichiometric slabs in vacuum, at 0 K, with the film strained to the substrate. Indices are on the axes of each space group's standard setting. Each crystal was relaxed beforehand in r²SCAN+rVV10 in VASP. The learned potential PET-MAD ranked its faces and endings, and with D3 chose the arrangement, and but for magnetic metals and some other magnets set the film's thinning and inner displacements and each slab's far face, which DFT holds as they are. r²SCAN+rVV10 in our DFT code (PAW, 480 eV, dipole correction) relaxed up to 6 Å on each side of the interface, and the same atoms of each slab alone, for up to three pairs of endings. The values are those of the pair with the highest work of separation less the cost of its two cuts, which is the potential's less what the bare slabs gain in DFT. Band edges are those of the unstrained bulk crystals in HSE06, plus any spin–orbit shift from r²SCAN in VASP, lined up by the atoms' potentials in each slab's middle, and followed to the interface along any field there.", "check_against_measurements": {"summary": "The barriers were compared with published measurements on 249 pairs, whatever face was measured and with a pair's two barriers related by its measured gap, and were 0.45 eV off for electrons and 0.53 for holes (root mean square), with the largest misses on wide gaps. Their differences between two substrates under one metal beat predicting none, though for electrons only narrowly without the gaps of over 5 eV, but those between two metals on one substrate didn't: they were 0.44 eV off against 0.38, though 70% of those measured at 0.2 eV or more had the right sign. The works were compared with those of 62 pairs, mostly from liquid drops on ceramics or glass and then raised by 28% (the median by which the solid metals' calculated surface energies exceed their liquids' measured surface tensions), and were 0.76 J/m² too high on average, most of all on nitrides, SiC and diamond, and their differences were worse than predicting none (1.04 against 0.54 J/m²). The dipole is unchecked. Where two metals' barriers were calculated to differ by 0.65 eV or more, the measured difference was typically a third of that, so a ranking of metals is the calculation's, and may not hold in real contacts. The 25 electron barriers that were calculated at 0.6 eV or less, with 1.5 eV or more for holes, were 0.5 eV too low on average. About a fifth of the library was added after this comparison: most of its magnets, ordered alloys and semimetals, every crystal of over 24 atoms, and those with Pr, Nd or a noble gas. Eleven electron barriers with those metals, seven of them Cr's, were then 0.77 eV off, or 0.43 without Cr on BN, which was 2.2 eV too low. Three more were stopped unfinished.", "properties": {"electron barrier": {"bar": "missed, with an error in a change of substrate of 0.63 eV, against a bar of 0.40 and 1.31 for predicting no change", "least_change_taken_as_resolved": "0.65 eV"}, "hole barrier": {"bar": "missed, with an error in a change of substrate of 0.80 eV, against a bar of 0.40 and 1.71 for predicting no change", "least_change_taken_as_resolved": "0.8 eV"}}, "failed": {"a barrier's change between two metals on one substrate": "an error of 0.44 eV, against a bar of 0.40 and 0.38 for predicting no change", "work of separation": "an error in a change of 1.04 J/m², against a bar of 0.45 and 0.54 for predicting no change"}}, "known_limit": "Against measurements of liquid metals on crystals with a gap, this method's works of separation did worse than predicting no change. They are those of ideal, clean faces, and can be many times the measured ones, above all on diamond, SiC and nitrides.", "warnings": ["The 4f electrons of Nd are held in the core, as for a trivalent atom, by pslibrary's PAW files with an added f projector that was set by agreement with VASP.", "In real KNdS₂, 4f levels can lie inside this gap, which may then be narrower, and neither code has them.", "Nothing tests how far the two crystals would react in time, or whether this interface could be grown. Other faces, endings or oxygen contents can give very different values."], "caution": "Some of these results are doubtful; see the notes after them.", "substrate": {"formula": "KNdS2", "space_group": "R-3m", "lattice_lengths_A": [4.172, 4.172, 21.868], "face": "(0001)", "cells_in_the_ending": 2, "outer_planes_before_relaxing": "K, S₂ at 2.1 Å", "on_the_relaxed_bare_face": "each element's outermost atom lies at a depth of 0.0 Å for K, 1.8 Å for S and 3.3 Å for Nd", "hse06_gap_eV": 3.07, "r2scan_rvv10_gap_without_spin_orbit_coupling_eV": 2.53, "spin_orbit_coupling_included": true, "bare_ionisation_energy_eV": 2.76, "bare_electron_affinity_eV": -0.31}, "film": {"formula": "NbSi2", "space_group": "P6_222", "lattice_lengths_A": [4.785, 4.785, 6.576], "face": "(0001)", "cells_in_the_ending": 1, "outer_planes_before_relaxing": "NbSi₂, NbSi₂ at 2.2 Å", "on_the_relaxed_bare_face": "each element's outermost atom lies at a depth of 0.0 Å for Si and 0.1 Å for Nb", "note": "The lattice lengths are the unstrained crystal's, and the bare levels the strained film's.", "bare_work_function_eV": 4.12}, "fit": "3 cells of NbSi₂(0001) on 4 of KNdS₂(0001), with [10-10] along [1-210], in 60.3 Å² and 102 atoms; the film is strained by +0.7% and +0.7% in the plane and −0.1% along its normal", "values": {"electron_barrier_eV": 2.77, "hole_barrier_eV": 0.3, "work_of_separation_J_per_m2": 0.28, "shortest_distance_across_A": 3.29, "interface_dipole_eV": 1.66}, "standard_errors": {"electron_barrier_eV": 0.2, "hole_barrier_eV": 0.2, "interface_dipole_eV": 0.2}, "definitions": {"electron_barrier_eV": "The substrate's conduction edge less the Fermi level.", "hole_barrier_eV": "The Fermi level less the substrate's valence edge.", "work_of_separation_J_per_m2": "The energy to part the interface into two relaxed slabs, with the film still strained.", "shortest_distance_across_A": "The shortest distance between an atom of the substrate and one of the film.", "interface_dipole_eV": "How far joining raises the film's levels against the substrate's, from where a common vacuum level puts them.", "standard_errors": "Rough allowances for tied endings, a field in a slab, charge in r²SCAN's bands or a semimetal's gap on the k-mesh. They aren't statistical, and leave out the method's own error."}, "search": ["the learned potential PET-MAD, with D3's dispersion, relaxed 30 placings, and has a work of separation of 0.47 J/m² for this one", "KNdS₂(0001) is made neutral by a partly filled outer plane, and ends, before relaxing and in 2 cells of its face, in K, S₂ at 2.1 Å", "NbSi₂ ends, before relaxing and in one cell of its face, in NbSi₂, NbSi₂ at 2.2 Å", "NbSi₂ is chiral, and the search may have laid it in either hand", "the potential has no spin, and was given La in place of Nd"], "other_endings": [], "bonding": "shortest distance across 3.29 Å (Si–K, the film's atom first); contacts within 1.17 times their covalent radii and 0.7 Å of both atoms' shortest: Si–K 3.3 per nm² at 3.29 Å, Nb–K 3.3 per nm² at 3.90–3.91 Å", "structure": {"cell_A": [[-8.344, 0.0, 0.0], [4.172, -7.226, 0.0], [0.0, 0.0, 50.4]], "symbols": "K S S Nd Nd S S K K S S Nd Nd S S K K S S Nd Nd S S K K S S Nd Nd S S K K S S Nd Nd S S K K S S Nd Nd S S K Nb Si Si Nb Si Si Nb Si Si Nb Si Si Nb Si Si Nb Si Si Nb Si Si Nb Si Si Nb Si Si Nb Si Si Nb Si Si Nb Si Si Nb Si Si Nb Si Si Nb Si Si Nb Si Si Nb Si Si Nb Si Si", "substrate_atoms": 48, "positions_from_the_learned_potential_A": [[-2.12, -3.63, 7.52], [-4.16, -4.81, 9.36], [-0.03, -4.83, 9.3], [0.01, -2.4, 10.87], [-2.1, -6.03, 10.95], [-2.06, -3.6, 12.51], [2.06, -3.63, 12.5], [0.0, -4.82, 14.58], [-4.17, -4.82, 14.58], [-2.09, -6.02, 16.69], [0.0, -2.41, 16.69], [2.09, -3.61, 18.22], [-2.09, -3.61, 18.22], [0.0, -4.82, 19.76], [-4.17, -4.82, 19.76], [0.0, -2.41, 21.87], [-2.09, -6.02, 21.87], [-2.11, -3.62, 23.89], [-6.24, -3.6, 23.9], [-4.19, -4.82, 25.56], [0.01, -4.81, 25.46], [-0.02, -2.42, 26.99], [-2.07, -6.01, 27.08], [-2.02, -3.6, 28.93], [-4.2, -0.02, 7.52], [-6.24, -1.19, 9.36], [-2.11, -1.22, 9.3], [2.1, -6.01, 10.87], [-4.19, -2.42, 10.95], [0.02, -7.21, 12.51], [-0.02, -0.01, 12.5], [-2.09, -1.2, 14.58], [-6.26, -1.2, 14.58], [-4.17, -2.41, 16.69], [2.09, -6.02, 16.69], [-0.0, -0.0, 18.22], [-4.17, -0.0, 18.22], [-2.09, -1.2, 19.76], [-6.26, -1.2, 19.76], [2.09, -6.02, 21.87], [-4.17, -2.41, 21.87], [-4.2, -0.01, 23.88], [-4.15, -7.21, 23.9], [-6.27, -1.21, 25.56], [-2.07, -1.19, 25.47], [2.06, -6.03, 27.0], [-4.14, -2.38, 27.09], [0.03, -7.16, 28.94], [1.11, -6.56, 42.81], [-4.41, -6.52, 42.87], [-1.73, -1.8, 42.88], [-0.98, -0.55, 40.69], [-3.82, -0.54, 40.7], [-6.47, -0.55, 40.7], [-3.06, -6.57, 38.53], [2.53, -6.51, 38.52], [-0.31, -1.81, 38.53], [1.11, -6.57, 36.34], [-4.48, -6.51, 36.35], [-1.64, -1.8, 36.35], [-0.98, -0.55, 34.18], [-3.82, -0.55, 34.19], [-6.48, -0.54, 34.15], [-3.07, -6.57, 32.03], [2.44, -6.55, 31.96], [-0.25, -1.8, 31.96], [-3.06, -4.16, 42.81], [-0.24, -4.11, 42.87], [-1.73, -6.61, 42.88], [-0.98, -5.36, 40.69], [-3.82, -5.36, 40.7], [1.87, -5.37, 40.7], [1.11, -4.16, 38.53], [-1.65, -4.1, 38.52], [-0.31, -6.62, 38.53], [-3.07, -4.16, 36.34], [-0.3, -4.09, 36.35], [-1.65, -6.63, 36.35], [-0.97, -5.36, 34.21], [-3.82, -5.37, 34.15], [1.87, -5.36, 34.15], [1.13, -4.15, 32.05], [-1.69, -4.14, 32.03], [-0.25, -6.57, 32.04], [-7.24, -1.75, 42.81], [-4.41, -1.7, 42.87], [-5.9, -4.2, 42.88], [-5.15, -2.96, 40.69], [0.35, -2.95, 40.7], [-2.3, -2.96, 40.7], [-3.06, -1.75, 38.53], [-5.82, -1.7, 38.52], [-4.48, -4.22, 38.53], [-7.24, -1.75, 36.34], [-4.48, -1.7, 36.35], [-5.82, -4.22, 36.34], [-5.15, -2.95, 34.17], [0.35, -2.96, 34.15], [-2.3, -2.95, 34.19], [-3.07, -1.76, 32.1], [-5.87, -1.7, 31.96], [-4.39, -4.19, 31.96]], "relaxed_positions_A": [[-2.12, -3.63, 7.52], [-4.16, -4.81, 9.36], [-0.03, -4.83, 9.3], [0.01, -2.4, 10.87], [-2.1, -6.03, 10.95], [-2.06, -3.6, 12.51], [2.06, -3.63, 12.5], [0.0, -4.82, 14.58], [-4.17, -4.82, 14.58], [-2.09, -6.02, 16.69], [0.0, -2.41, 16.69], [2.09, -3.61, 18.22], [-2.09, -3.61, 18.22], [0.0, -4.82, 19.76], [-4.17, -4.82, 19.76], [0.0, -2.41, 21.87], [-2.09, -6.02, 21.87], [-2.1, -3.63, 23.95], [-6.24, -3.6, 23.96], [-4.2, -4.83, 25.54], [0.01, -4.81, 25.48], [-0.02, -2.42, 27.0], [-2.08, -6.01, 27.06], [-2.08, -3.58, 28.84], [-4.2, -0.02, 7.52], [-6.24, -1.19, 9.36], [-2.11, -1.22, 9.3], [2.1, -6.01, 10.87], [-4.19, -2.42, 10.95], [0.02, -7.21, 12.51], [-0.02, -0.01, 12.5], [-2.09, -1.2, 14.58], [-6.26, -1.2, 14.58], [-4.17, -2.41, 16.69], [2.09, -6.02, 16.69], [0.0, 0.0, 18.22], [-4.17, 0.0, 18.22], [-2.09, -1.2, 19.76], [-6.26, -1.2, 19.76], [2.09, -6.02, 21.87], [-4.17, -2.41, 21.87], [-4.19, -0.01, 23.95], [-4.15, -7.21, 23.96], [-6.28, -1.21, 25.54], [-2.07, -1.19, 25.46], [2.07, -6.03, 27.0], [-4.15, -2.39, 27.0], [0.02, -7.24, 28.84], [1.11, -6.57, 42.89], [-4.41, -6.52, 42.95], [-1.73, -1.8, 42.96], [-0.98, -0.55, 40.77], [-3.82, -0.54, 40.78], [-6.47, -0.55, 40.78], [-3.06, -6.57, 38.6], [2.53, -6.51, 38.6], [-0.3, -1.81, 38.6], [1.11, -6.56, 36.4], [-4.48, -6.51, 36.42], [-1.64, -1.81, 36.42], [-0.98, -0.55, 34.25], [-3.85, -0.55, 34.22], [-6.46, -0.55, 34.15], [-3.04, -6.54, 32.04], [2.29, -6.64, 32.0], [-0.34, -1.69, 31.96], [-3.06, -4.16, 42.89], [-0.24, -4.11, 42.95], [-1.73, -6.61, 42.96], [-0.98, -5.36, 40.77], [-3.82, -5.36, 40.78], [1.87, -5.37, 40.78], [1.11, -4.16, 38.6], [-1.64, -4.1, 38.6], [-0.3, -6.63, 38.6], [-3.06, -4.17, 36.4], [-0.3, -4.08, 36.41], [-1.65, -6.65, 36.42], [-0.97, -5.37, 34.28], [-3.84, -5.38, 34.18], [1.9, -5.35, 34.18], [1.1, -4.19, 32.05], [-1.65, -4.16, 32.05], [-0.28, -6.57, 32.05], [-7.23, -1.75, 42.89], [-4.41, -1.7, 42.95], [-5.9, -4.2, 42.96], [-5.15, -2.96, 40.77], [0.35, -2.95, 40.78], [-2.3, -2.96, 40.78], [-3.06, -1.75, 38.6], [-5.82, -1.7, 38.6], [-4.48, -4.22, 38.6], [-7.23, -1.75, 36.4], [-4.48, -1.69, 36.42], [-5.81, -4.22, 36.42], [-5.14, -2.96, 34.25], [0.34, -2.95, 34.15], [-2.27, -2.95, 34.22], [-3.06, -1.75, 32.16], [-5.8, -1.8, 31.98], [-4.23, -4.1, 32.02]], "largest_force_eV_per_A": 0.075}, "notes_on_the_results": {"warnings": ["KNdS₂'s bare levels, and so the dipole, are those of its partly filled plane, and may be far from a real surface's. So may the line-up, where the crystals hardly bond.", "The Fermi level has reached r²SCAN's own valence band, whose carriers hold it back, so the barriers are less sure. The edges are read just behind the relaxed atoms."]}, "run_times": ["structure search with the learned potential PET-MAD and D3 (102 atoms): 183 s on 16 vCPUs (AMD EPYC).", "r²SCAN+rVV10 potentials and edges of a bulk crystal in our DFT code (4 atoms): 8 s on 16 vCPUs (Intel Xeon).", "HSE06 band edges of a bulk crystal in our DFT code (4 atoms): 13 s on 16 vCPUs (AMD EPYC).", "r²SCAN+rVV10 relaxation of a slab in our DFT code, 3 runs (48 to 102 atoms): 72 to 302 s each on 16 vCPUs (AMD EPYC, Intel Xeon).", "r²SCAN+rVV10 single point of a slab in our DFT code, 3 runs (48 to 102 atoms): 60 to 462 s each on 16 vCPUs (AMD EPYC)."]}